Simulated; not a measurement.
{"formula": "KCd2AtO6", "space_group": "R3", "property": "Bader charges", "method": {"name": "r²SCAN, with Bader's analysis of the density", "program": "our DFT code", "known_error": "In our tests on over 100 crystals, our DFT code's and VASP's mean charges of an element differed by 0.01 e in the median, and by about 0.3 e at most, in perchlorates, where our DFT code's match a calculation with all the electrons."}, "notes": ["A Bader charge is not an oxidation state: in a salt it's usually smaller, and in an alloy it also counts how the atoms share the space.", "Our own script averages the atoms' charges, and gives any maximum of the density on a bond between two like atoms of a non-metal or metalloid to those atoms.", "The values leave out spin–orbit coupling.", "The remaining notes are on the crystal's structure and ground state.", "Nearly all the compounds of At from which the hull is built are copies of like elements' compounds, so a missing competing phase is likelier than usual.", "Spin–orbit coupling, left out unless a result names it, is strong in At. In our r²SCAN tests it raised four astatides' formation energies by 0.2 eV per At atom, lowered KAtF₄'s by as much, and narrowed the astatides' gaps by up to 0.9 eV.", "The gap of an oxide of Zn, Cd, In or tetravalent Sn in r²SCAN is often half the real one."], "structure": {"cell": {"a": 5.811, "c": 15.538}, "sites": [["K", "3a", 0, 0, 0], ["Cd", "3a", 0, 0, 0.2124], ["Cd", "3a", 0, 0, 0.7273], ["At", "3a", 0, 0, 0.5221], ["O", "9b", 0.039, 0.3692, 0.1209], ["O", "9b", 0.0907, 0.7083, 0.2705]], "relaxed_in": "r²SCAN", "starting_structure": "a guess, made by putting other elements into another crystal's structure, with its cell estimated from like compounds, by learned potentials and a fit to DFT's volumes"}, "values": {"mean_charges_e": {"K": 0.85, "Cd": 1.35, "At": 3.26, "O": -1.14}, "mean_basin_volumes_Å3": {"K": 17.6, "Cd": 15.8, "At": 11.7, "O": 15.1}}, "ground_state": {"method": "r²SCAN", "program": "our DFT code", "energy_above_hull_meV_per_atom": 94, "magnetic_order": "none"}, "run_times": {"this_property": ["Our DFT code, r²SCAN single point with Bader charges (10 atoms, 320 k-points): 42 s on 4 vCPUs (Intel Xeon)."]}}